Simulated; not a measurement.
{"subject": "Diffusion of As in place of Si, with one Si vacancy, along the coincidence interface of tetragonal WSi2(110) with Ti-terminated TiN(111)", "series": ["Vacancies, alone or with a guest, diffusing along the coincidence interface of tetragonal WSi2(110) with Ti-terminated TiN(111), in which the moving element changes", "Diffusion of As in place of Si, with one Si vacancy, along interfaces of WSi2 (C11b), in which the liner or cap changes"], "method": "Plane-wave PAW r²SCAN, at a cutoff of 510 eV, with no spin–orbit coupling, zero-point energy, tunnelling or entropy. The periodic cell has 135 sites and one defect, 9.0 Å from its images. Its size is fixed, as are the atoms at its second interface, 13.6 Å away through the WSi2 and 9.6 Å on the other side. The perfect crystal's cell has 81 sites, and meshes that are about as dense. The perfect crystal's lowest form was also relaxed in r²SCAN in a cell of 432 sites. That changes its lowest energy by -0.36 eV in r²SCAN, -0.30 eV in PBEsol and -0.30 eV in RPBE, and the segregation energies count from there. The perfect crystal's barriers are still the smaller cell's. A learned potential proposed the defect's forms and the hops between them, some of several atoms at once, from 4.5 Å into the WSi2, where heights are negative, to 1.0 Å beyond the interface. The guest wasn't tried on the sites of the TiN or inside that, where it may lie lower. An optimiser of ours then relaxed on r²SCAN's forces the forms that might be lowest, and the forms and saddles of the lowest routes, aiming at 0.03 eV/Å, on 6 k-points and with a Gaussian smearing of 0.25 eV. Those runs had no spin. Hops in which atoms pass from site to site in a ring round the cell, or that take an antisite about half its width from the rest of the defect, were left out. Each relaxed hop was traced from end to end, in steps that move no atom by more than about 1 Å, so a short one may have no points but its ends and its top. No frequencies were calculated. Each energy is a single point on 35 k-points, with a search for lower electronic states, extrapolated from a smearing of 0.15 eV. There the program solves a few k-points and interpolates to the rest, and the search's trials take a coarser mesh. The other methods are such single points on r²SCAN's deciding structures, on 35 k-points, scaled to their own volume of WSi2: PBEsol (480 eV, lengths × 0.9988) and RPBE (480 eV, lengths × 1.011). Lengths, charges and moments are r²SCAN's. A route is a chain of hops that carries As on without end, at least partly along the named direction, and its migration barrier is its highest point over that defect's lowest form. A guest and its vacancy or extra atom travel together, within about half the cell's width, so routes on which they part are left out. Of the host's atoms only Si was sent from site to site, so forms and routes with antisites weren't sought, though any that turned up count. They could raise or lower the barrier. Each migration barrier counts from the lowest state in its own cell, so where the interface binds the mover it can have a higher one than the crystal and still carry more.", "known_errors": "In random cases without a gap, a second search, twice as hard and on another potential, changed the easiest direction's value by 0.03 eV on average (2% of the mean value), and by over 0.1 eV in 4 of 32, and the other direction's by 0.02 eV on average (1% of the mean value), and by over 0.1 eV in 3 of 32. In tests, mostly of metals' grain boundaries, a new search in a cell of about twice the area changed the easiest direction's value by 0.15 eV on average (8% of the mean value), and by over 0.1 eV in 7 of 12, and the other direction's by 0.13 eV on average (6% of the mean value), and by over 0.1 eV in 3 of 11. One ordered boundary or interface at 0 K isn't a real one, which is more disordered and has many routes. In MoSi2 and WSi2 a defect's energy can converge slowly with the cell's size. So a weak binding's sign may differ at a lower coverage. ", "lab_check": "This sort missed its lab check, of activation energies along wires' interfaces. Differences between liners or caps were off by 0.39 eV, or 128% of their measured size. Real liners and caps are often amorphous, and ours are crystals.", "clean_interface": {"method": "r²SCAN", "surface_cells_of_wire_and_partner": [4, 9], "angle_between_their_shortest_lattice_vectors_deg": 0.2, "wire_strain_percent": 0, "partner_principal_strains_percent": [1.2, 0.4], "wire_thickness_A": 13.6, "partner_thickness_A": 9.6, "wire_atoms_in_a_full_layer": 12, "wire_atoms_added_at_the_interface": 0, "wires_outer_layers": [{"atoms": 12, "spacing_from_the_partners_first_layer_A": 2.34}], "pairs_across_the_interface": {"Si-N": {"shortest_A": 3.49}, "Si-Ti": {"shortest_A": 2.46, "within_3.25_A": {"pairs_per_nm2": 19.7, "mean_A": 2.66}}, "W-N": {"shortest_A": 3.62}, "W-Ti": {"shortest_A": 2.55, "within_3.86_A": {"pairs_per_nm2": 26.8, "mean_A": 3.32}}}, "work_of_separation_J_m2": 4.49, "work_of_parting_one_layer_within_the_wire_J_m2": 4.3, "found_by": "learned potentials' searches over translations and the number of the wire's formula units, with the lowest forms relaxed in r²SCAN. The orientation and termination were chosen, and the interface was kept sharp."}, "in_the_perfect_crystal": [{"defect": "As in place of Si, with one Si vacancy", "searched": {"PET-MAD": {"starts": 42, "forms": 11, "paths": 15}, "r²SCAN": {"forms": 3, "paths": 2}}, "forms": [{"form": "A", "As": {"neighbours_A": {"W": [2.57, 2.57, 2.57, 2.57, 2.8], "Si": [2.76, 2.77, 2.77, 2.77, 3.23, 3.23, 3.23, 3.23]}, "next_atom_beyond_those_A": 3.96, "Voronoi_volume_A3": 15.6, "from_the_nearest_Si_site_A": 0.2, "Bader_charge_e": -0.59}, "emptiest_Si_site_before_it_was_emptied": {"neighbours_A": {"Si": [2.58, 2.63, 2.63, 2.63, 2.63, 3.21, 3.21, 3.21, 3.21], "W": [2.61, 2.61, 2.61, 2.61, 2.61]}, "next_atom_beyond_those_A": 4.12, "Voronoi_volume_A3": 13.4}, "nearest_atom_to_that_site_now_A": 2.37, "As_to_that_A": 2.37, "over_the_lowest_form_eV": {"r²SCAN": 0.0}}, {"form": "B", "As": {"neighbours_A": {"W": [2.54, 2.6, 2.65, 2.65, 2.78], "Si": [2.63, 2.63, 2.69, 2.78, 3.04, 3.04]}, "next_atom_beyond_those_A": 3.34, "Voronoi_volume_A3": 15.3, "from_the_nearest_Si_site_A": 0.18, "Bader_charge_e": -0.51}, "emptiest_Si_site_before_it_was_emptied": {"neighbours_A": {"Si": [2.58, 2.63, 2.63, 2.63, 2.63, 3.21, 3.21, 3.21, 3.21], "W": [2.61, 2.61, 2.61, 2.61, 2.61]}, "next_atom_beyond_those_A": 4.12, "Voronoi_volume_A3": 13.4}, "nearest_atom_to_that_site_now_A": 2.43, "As_to_that_A": 2.45, "over_the_lowest_form_eV": {"r²SCAN": 0.18}}, {"form": "C", "As": {"neighbours_A": {"W": [2.59, 2.59, 2.63, 2.64, 2.64], "Si": [2.64, 2.64, 2.64, 2.71, 2.71, 3.22, 3.22, 3.34]}, "next_atom_beyond_those_A": 3.99, "Voronoi_volume_A3": 14.0, "from_the_nearest_Si_site_A": 0.06, "Bader_charge_e": -0.59}, "emptiest_Si_site_before_it_was_emptied": {"neighbours_A": {"Si": [2.58, 2.63, 2.63, 2.63, 2.63, 3.21, 3.21, 3.21, 3.21], "W": [2.61, 2.61, 2.61, 2.61, 2.61]}, "next_atom_beyond_those_A": 4.12, "Voronoi_volume_A3": 13.4}, "nearest_atom_to_that_site_now_A": 2.44, "As_to_that_A": 3.15, "over_the_lowest_form_eV": {"r²SCAN": 0.38}}], "main_hops": [{"hop": 1, "between_forms": ["B", "B"], "atoms_that_move_A": [["As", 2.27]], "As_at_the_top": {"neighbours_A": {"W": [2.4, 2.4], "Si": [2.46, 2.46]}, "next_atom_beyond_those_A": 2.92, "Voronoi_volume_A3": 16.9, "Bader_charge_e": -0.48}, "top_over_its_two_ends_eV": {"r²SCAN": [0.73, 0.73]}, "top_over_the_lowest_form_eV": {"r²SCAN": 0.92}}, {"hop": 2, "between_forms": ["B", "C"], "atoms_that_move_A": [["Si", 2.41]], "Si_at_the_top": {"neighbours_A": {"Si": [2.37, 2.39], "W": [2.38, 2.4]}, "next_atom_beyond_those_A": 2.84, "Voronoi_volume_A3": 16.4, "Bader_charge_e": 0.06}, "top_over_its_two_ends_eV": {"r²SCAN": [0.82, 0.62]}, "top_over_the_lowest_form_eV": {"r²SCAN": 1.0}}], "lowest_route_in_any_direction": {"hops_in_a_repeat": 10, "repeat_A": 4.54, "highest_hop": 2, "migration_barrier_eV": {"r²SCAN": 1.0, "PBEsol": 0.99, "RPBE": 0.91}}}], "at_the_interface": [{"defect": "As in place of Si, with one Si vacancy", "searched": {"PET-MAD": {"starts": 178, "forms": 132, "paths": 381}, "r²SCAN": {"forms": 31, "paths": 20, "further_tops_looked_at": 38}}, "forms": [{"form": "A", "As": {"height_A": -0.89, "neighbours_A": {"W": [2.47, 2.47, 2.65], "Ti": [2.61, 2.61, 2.71]}, "next_atom_beyond_those_A": 3.07, "Voronoi_volume_A3": 16.6, "from_the_nearest_Si_site_A": 0.65, "Bader_charge_e": -1.07}, "emptiest_Si_site_before_it_was_emptied": {"height_A": -1.39, "neighbours_A": {"Ti": [2.46], "W": [2.46, 2.59, 2.64, 2.64], "Si": [2.47, 2.56, 2.56, 2.58, 3.05, 3.05]}, "next_atom_beyond_those_A": 3.96, "Voronoi_volume_A3": 13.0}, "nearest_atom_to_that_site_now_A": 1.99, "As_to_that_A": 1.99, "over_the_lowest_form_eV": {"r²SCAN": 0.0}}, {"form": "B", "As": {"height_A": -1.04, "neighbours_A": {"W": [2.58, 2.58, 2.63, 2.68], "Ti": [2.67, 2.68], "Si": [2.74, 2.78, 2.78, 2.87]}, "next_atom_beyond_those_A": 3.21, "Voronoi_volume_A3": 14.9, "from_the_nearest_Si_site_A": 0.12, "Bader_charge_e": -0.85}, "emptiest_Si_site_before_it_was_emptied": {"height_A": -1.39, "neighbours_A": {"Ti": [2.46], "W": [2.46, 2.59, 2.64, 2.64], "Si": [2.47, 2.56, 2.56, 2.58, 3.05, 3.05]}, "next_atom_beyond_those_A": 3.96, "Voronoi_volume_A3": 13.0}, "nearest_atom_to_that_site_now_A": 2.19, "As_to_that_A": 4.48, "over_the_lowest_form_eV": {"r²SCAN": 0.32}}, {"form": "C", "As": {"height_A": -1.02, "neighbours_A": {"W": [2.56, 2.62, 2.75, 2.78], "Ti": [2.62, 2.67], "Si": [2.7, 2.74, 2.81]}, "next_atom_beyond_those_A": 3.18, "Voronoi_volume_A3": 16.3, "from_the_nearest_Si_site_A": 0.17, "Bader_charge_e": -0.85}, "emptiest_Si_site_before_it_was_emptied": {"height_A": -1.09, "neighbours_A": {"W": [2.58, 2.61, 2.64, 2.67], "Si": [2.59, 2.6, 2.68, 2.69], "Ti": [2.71, 2.71]}, "next_atom_beyond_those_A": 3.25, "Voronoi_volume_A3": 14.2}, "nearest_atom_to_that_site_now_A": 2.21, "As_to_that_A": 2.55, "over_the_lowest_form_eV": {"r²SCAN": 1.11}}, {"form": "D", "As": {"height_A": -1.54, "neighbours_A": {"W": [2.44, 2.52, 2.7, 2.7], "Ti": [2.56], "Si": [2.6, 2.6, 2.78, 2.92, 2.92]}, "next_atom_beyond_those_A": 3.89, "Voronoi_volume_A3": 15.2, "from_the_nearest_Si_site_A": 0.2, "Bader_charge_e": -0.71}, "emptiest_Si_site_before_it_was_emptied": {"height_A": -3.48, "neighbours_A": {"Si": [2.48, 2.56, 2.61, 2.63, 2.63, 3.18, 3.18, 3.27, 3.27], "W": [2.58, 2.58, 2.61, 2.61, 2.63]}, "next_atom_beyond_those_A": 4.09, "Voronoi_volume_A3": 13.1}, "nearest_atom_to_that_site_now_A": 2.28, "As_to_that_A": 2.28, "over_the_lowest_form_eV": {"r²SCAN": 1.12}}, {"form": "E", "As": {"height_A": -1.36, "neighbours_A": {"Ti": [2.47], "W": [2.5, 2.57, 2.59, 2.68], "Si": [2.54, 2.6, 2.67, 2.72, 3.14]}, "next_atom_beyond_those_A": 3.88, "Voronoi_volume_A3": 13.9, "from_the_nearest_Si_site_A": 0.08, "Bader_charge_e": -0.82}, "emptiest_Si_site_before_it_was_emptied": {"height_A": -3.43, "neighbours_A": {"W": [2.57, 2.6, 2.61, 2.63, 2.63], "Si": [2.6, 2.62, 2.63, 2.63, 2.68, 3.06, 3.22, 3.23, 3.27]}, "next_atom_beyond_those_A": 4.02, "Voronoi_volume_A3": 13.5}, "nearest_atom_to_that_site_now_A": 2.46, "As_to_that_A": 3.01, "over_the_lowest_form_eV": {"r²SCAN": 1.73}}], "main_hops": [{"hop": 1, "between_forms": ["C", "B"], "atoms_that_move_A": [["As", 2.5], ["Si", 2.25]], "As_at_the_top": {"height_A": -0.69, "neighbours_A": {"Ti": [2.4, 2.7], "W": [2.41, 2.49], "Si": [2.9]}, "next_atom_beyond_those_A": 3.04, "Voronoi_volume_A3": 18.1, "Bader_charge_e": -0.89}, "top_over_its_two_ends_eV": {"r²SCAN": [0.55, 1.34]}, "top_over_the_lowest_form_eV": {"r²SCAN": 1.66}}, {"hop": 2, "between_forms": ["B", "one that isn't listed"], "atoms_that_move_A": [["Si", 2.61], ["Si", 2.39], ["Si", 2.3]], "Si_at_the_top": {"height_A": -1.32, "neighbours_A": {"W": [2.38, 2.4], "Si": [2.48, 2.51], "Ti": [2.72]}, "next_atom_beyond_those_A": 3.04, "Voronoi_volume_A3": 17.6, "Bader_charge_e": -0.21}, "top_over_the_lowest_form_eV": {"r²SCAN": 2.16}}, {"hop": 3, "between_forms": ["C", "one that isn't listed"], "atoms_that_move_A": [["Si", 2.63], ["Si", 2.46]], "Si_at_the_top": {"height_A": -1.31, "neighbours_A": {"W": [2.37, 2.4], "Si": [2.48, 2.52], "Ti": [2.71]}, "next_atom_beyond_those_A": 3.05, "Voronoi_volume_A3": 17.6, "Bader_charge_e": -0.21}, "top_over_the_lowest_form_eV": {"r²SCAN": 2.19}}, {"hop": 4, "between_forms": ["one that isn't listed", "E"], "atoms_that_move_A": [["Si", 2.54]], "Si_at_the_top": {"height_A": -1.97, "neighbours_A": {"Si": [2.39, 2.44], "W": [2.4, 2.44, 2.62], "As": [2.74]}, "next_atom_beyond_those_A": 3.06, "Voronoi_volume_A3": 16.4, "Bader_charge_e": -0.01}, "top_over_the_lowest_form_eV": {"r²SCAN": 2.2}}, {"hop": 5, "between_forms": ["D", "E"], "atoms_that_move_A": [["Si", 2.47]], "Si_at_the_top": {"height_A": -3.83, "neighbours_A": {"Si": [2.36, 2.41], "W": [2.37, 2.43]}, "next_atom_beyond_those_A": 2.68, "Voronoi_volume_A3": 16.2, "Bader_charge_e": 0.09}, "top_over_its_two_ends_eV": {"r²SCAN": [1.13, 0.52]}, "top_over_the_lowest_form_eV": {"r²SCAN": 2.25}}], "lowest_route_along_[-111]": {"hops_in_a_repeat": 12, "repeat_A": {"[-111]": 4.57, "the normal to [-111]": 7.85}, "highest_hop": 5, "migration_barrier_eV": {"r²SCAN": 2.25, "PBEsol": 2.14, "RPBE": 2.04}}, "lowest_route_along_the_normal_to_[-111]": {"hops_in_a_repeat": 12, "repeat_A": {"[-111]": 4.57, "the normal to [-111]": 7.85}, "highest_hop": 5, "migration_barrier_eV": {"r²SCAN": 2.25, "PBEsol": 2.14, "RPBE": 2.04}}}], "result": {"in the perfect crystal": {"migration_barrier_eV": {"r²SCAN": 1.0, "PBEsol": 0.99, "RPBE": 0.91}}, "along [-111]": {"migration_barrier_eV": {"r²SCAN": 2.25, "PBEsol": 2.14, "RPBE": 2.04}}, "along the normal to [-111]": {"migration_barrier_eV": {"r²SCAN": 2.25, "PBEsol": 2.14, "RPBE": 2.04}}, "segregation_energy_eV_negative_if_bound": {"r²SCAN": -1.05, "PBEsol": -0.91, "RPBE": -0.89}, "easiest_top_over_the_lowest_state_in_the_perfect_crystal_eV": {"r²SCAN": 1.2, "PBEsol": 1.23, "RPBE": 1.15}, "easiest_direction_less_the_perfect_crystal_eV": {"r²SCAN": 1.25, "PBEsol": 1.15, "RPBE": 1.13}, "agreement": "The methods agree on the sign. In r²SCAN, PBEsol and RPBE the migration barrier is higher along the interface. They span 0.12 eV, or 10% of the largest.", "with_the_segregation_energy_counted": {"about": "That difference plus the segregation energy is the change in the activation energy of the flux that this defect carries, while it's dilute and in equilibrium with the perfect crystal. A strongly bound one soon fills its sites, and then gains less. Another defect may carry more.", "easiest_direction_less_the_perfect_crystal_eV": {"r²SCAN": 0.2, "PBEsol": 0.24, "RPBE": 0.24}, "agreement": "The methods agree on the sign. In r²SCAN, PBEsol and RPBE that flux has a higher activation energy along the interface. They span 0.04 eV, or 17% of the largest."}, "log10_rates": {"about": "The common logarithm of (kT/h) exp(−E/kT), per second, with that migration barrier as E. The prefactor is assumed, and entropies and correlation are left out, so it may be off by a few powers of ten. It's for a defect that is already there.", "at_100_C": {"easiest direction": {"r²SCAN": -17.5, "PBEsol": -16.0, "RPBE": -14.7, "spread": 2.8}, "perfect crystal": {"r²SCAN": -0.6, "PBEsol": -0.5, "RPBE": 0.6, "spread": 1.2}}, "at_400_C": {"easiest direction": {"r²SCAN": -3.7, "PBEsol": -2.9, "RPBE": -2.1, "spread": 1.6}, "perfect crystal": {"r²SCAN": 5.7, "PBEsol": 5.7, "RPBE": 6.3, "spread": 0.6}}}}, "structures": {"of": "As in place of Si, with one Si vacancy, at the interface, relaxed in r²SCAN", "cell_A": [[9.0291, 0.0, 0.0], [4.4596, 7.8509, 0.0], [1.1133, 0.648, 23.2139]], "interface_at_z_A": 11.61, "symbols": "W W W W N N N N N N N N N Ti Ti Ti Ti Ti Ti Ti Ti Ti Si Si Si Si Si Si Si Si W W W W W W W W W W W W W W W W W W W W Ti Ti Ti Ti Ti Ti Ti Ti Ti N N N N N N N N N Ti Ti Ti Ti Ti Ti Ti Ti Ti N N N N N N N N N Ti Ti Ti Ti Ti Ti Ti Ti Ti Si Si Si Si Si Si Si Si Si Si Si Si Si Si Si Si Si Si Si Si Si Si Si Si Si Si Si Si Si Si Si Si Si Si Si Si Si Si As", "lowest_form_A": [[2.15, 1.26, 22.36], [6.65, 1.26, 22.34], [4.37, 5.17, 22.34], [8.89, 5.18, 22.28], [10.4, 6.06, 18.76], [7.42, 0.82, 18.83], [8.9, 3.42, 18.77], [4.37, 6.05, 18.83], [1.39, 0.82, 18.82], [2.88, 3.44, 18.83], [7.36, 6.06, 18.77], [4.41, 0.82, 18.83], [5.9, 3.44, 18.82], [8.89, 5.18, 19.73], [10.36, 7.77, 19.97], [7.42, 2.59, 19.98], [11.87, 5.18, 19.97], [13.38, 7.79, 20.06], [10.4, 2.57, 19.94], [5.91, 5.18, 19.98], [7.37, 7.78, 19.94], [4.42, 2.57, 20.03], [4.37, 2.55, 22.5], [11.16, 3.83, 22.22], [8.94, 2.5, 22.19], [6.61, 3.85, 22.22], [6.58, 6.55, 22.19], [13.4, 7.81, 22.52], [11.2, 6.52, 22.19], [8.84, 7.82, 22.22], [6.64, 6.49, 1.35], [11.14, 6.49, 1.38], [4.42, 2.58, 1.38], [8.92, 2.57, 1.35], [7.78, 4.54, 3.62], [3.27, 4.54, 3.63], [5.56, 0.61, 3.63], [1.04, 0.61, 3.64], [8.93, 2.58, 5.9], [4.42, 2.58, 5.91], [11.17, 6.5, 5.91], [6.65, 6.5, 5.9], [1.08, 0.63, 8.12], [5.57, 0.62, 8.2], [3.29, 4.54, 8.2], [7.78, 4.53, 8.13], [6.72, 6.42, 10.4], [11.08, 6.45, 10.41], [4.49, 2.62, 10.44], [8.9, 2.68, 10.4], [4.39, 2.56, 13.0], [5.86, 5.15, 12.73], [7.37, 7.81, 12.74], [7.37, 2.56, 12.73], [8.86, 5.16, 12.71], [10.38, 7.81, 12.78], [10.43, 2.56, 12.74], [11.91, 5.18, 12.78], [13.36, 7.78, 12.6], [5.91, 1.68, 13.96], [7.38, 4.3, 13.88], [8.87, 6.92, 13.88], [8.9, 1.67, 13.87], [10.4, 4.3, 13.88], [11.89, 6.92, 13.89], [2.87, 1.68, 13.95], [4.38, 4.32, 13.96], [5.85, 6.92, 13.87], [4.39, 0.78, 15.15], [5.92, 3.45, 15.15], [7.38, 6.04, 15.06], [7.41, 0.81, 15.11], [8.89, 3.44, 15.06], [10.37, 6.04, 15.07], [1.39, 0.81, 15.09], [2.85, 3.44, 15.15], [4.36, 6.05, 15.11], [10.39, 7.8, 16.36], [7.41, 2.54, 16.36], [8.88, 5.18, 16.32], [13.38, 7.79, 16.35], [10.4, 2.54, 16.36], [11.91, 5.19, 16.36], [7.34, 7.79, 16.36], [4.39, 2.56, 16.4], [5.87, 5.19, 16.36], [8.88, 6.94, 17.56], [5.9, 1.69, 17.66], [7.37, 4.29, 17.57], [11.88, 6.92, 17.61], [8.92, 1.7, 17.6], [10.42, 4.3, 17.56], [5.87, 6.92, 17.6], [2.9, 1.69, 17.64], [4.38, 4.3, 17.66], [8.89, 7.8, 1.35], [2.14, 1.25, 1.4], [13.42, 7.82, 1.41], [6.67, 1.26, 1.35], [6.66, 3.88, 1.3], [4.39, 5.18, 1.35], [11.17, 3.88, 1.35], [8.9, 5.18, 1.3], [10.04, 5.85, 3.65], [7.76, 7.14, 3.63], [5.53, 5.84, 3.63], [12.27, 7.15, 3.65], [7.81, 1.93, 3.63], [5.53, 3.22, 3.65], [3.3, 1.93, 3.66], [10.04, 3.22, 3.63], [11.2, 3.89, 5.92], [8.9, 5.19, 5.9], [6.67, 3.89, 5.9], [4.4, 5.19, 5.93], [13.41, 7.81, 5.93], [6.68, 1.27, 5.93], [8.9, 7.82, 5.92], [2.17, 1.26, 5.94], [3.3, 1.93, 8.26], [10.06, 3.23, 8.19], [7.83, 1.9, 8.23], [5.54, 3.23, 8.22], [5.52, 5.87, 8.23], [12.32, 7.18, 8.3], [10.07, 5.86, 8.14], [7.78, 7.16, 8.19], [8.93, 7.83, 10.51], [6.86, 1.11, 10.52], [6.65, 3.87, 10.48], [4.35, 5.43, 10.52], [11.22, 3.9, 10.51], [8.94, 5.21, 10.22], [1.55, 0.91, 10.72]], "top_of_the_easiest_route_A": [[2.15, 1.26, 22.36], [6.65, 1.26, 22.34], [4.37, 5.17, 22.34], [8.89, 5.18, 22.28], [10.4, 6.06, 18.76], [7.42, 0.82, 18.83], [8.9, 3.42, 18.77], [4.37, 6.05, 18.83], [1.39, 0.82, 18.82], [2.88, 3.44, 18.83], [7.36, 6.06, 18.77], [4.41, 0.82, 18.83], [5.9, 3.44, 18.82], [8.89, 5.18, 19.73], [10.36, 7.77, 19.97], [7.42, 2.59, 19.98], [11.87, 5.18, 19.97], [13.38, 7.79, 20.06], [10.4, 2.57, 19.94], [5.91, 5.18, 19.98], [7.37, 7.78, 19.94], [4.42, 2.57, 20.03], [4.37, 2.55, 22.5], [11.16, 3.83, 22.22], [8.94, 2.5, 22.19], [6.61, 3.85, 22.22], [6.58, 6.55, 22.19], [13.4, 7.81, 22.52], [11.2, 6.52, 22.19], [8.84, 7.82, 22.22], [6.63, 6.49, 1.34], [11.13, 6.48, 1.37], [4.42, 2.58, 1.37], [8.91, 2.57, 1.34], [7.77, 4.53, 3.6], [3.26, 4.52, 3.62], [5.54, 0.6, 3.62], [1.03, 0.6, 3.63], [8.91, 2.57, 5.86], [4.41, 2.56, 5.88], [11.13, 6.47, 5.88], [6.62, 6.49, 5.87], [1.05, 0.54, 8.14], [5.55, 0.67, 8.2], [3.36, 4.52, 8.19], [7.68, 4.54, 8.16], [6.64, 6.49, 10.42], [11.15, 6.49, 10.42], [4.4, 2.55, 10.48], [8.9, 2.57, 10.46], [4.41, 2.57, 13.02], [5.87, 5.16, 12.74], [7.39, 7.83, 12.73], [7.39, 2.56, 12.73], [8.87, 5.18, 12.7], [10.39, 7.81, 12.78], [10.44, 2.56, 12.75], [11.91, 5.18, 12.77], [13.41, 7.81, 12.68], [5.93, 1.68, 13.97], [7.39, 4.31, 13.9], [8.88, 6.93, 13.89], [8.92, 1.69, 13.9], [10.4, 4.31, 13.89], [11.9, 6.93, 13.91], [2.89, 1.68, 13.97], [4.39, 4.33, 13.97], [5.87, 6.93, 13.89], [4.4, 0.79, 15.16], [5.93, 3.45, 15.16], [7.39, 6.06, 15.06], [7.42, 0.82, 15.12], [8.91, 3.44, 15.06], [10.38, 6.05, 15.07], [1.41, 0.82, 15.11], [2.86, 3.45, 15.16], [4.37, 6.05, 15.12], [10.4, 7.8, 16.36], [7.42, 2.55, 16.36], [8.89, 5.18, 16.32], [13.39, 7.8, 16.36], [10.41, 2.55, 16.36], [11.91, 5.2, 16.36], [7.35, 7.8, 16.36], [4.4, 2.57, 16.4], [5.88, 5.2, 16.36], [8.88, 6.94, 17.57], [5.9, 1.69, 17.66], [7.37, 4.3, 17.57], [11.88, 6.92, 17.61], [8.92, 1.7, 17.6], [10.42, 4.3, 17.57], [5.88, 6.93, 17.6], [2.9, 1.7, 17.65], [4.38, 4.3, 17.66], [8.88, 7.8, 1.34], [2.14, 1.25, 1.4], [13.41, 7.81, 1.41], [6.67, 1.26, 1.35], [6.66, 3.88, 1.3], [4.39, 5.18, 1.34], [11.16, 3.87, 1.34], [8.89, 5.18, 1.3], [10.02, 5.84, 3.62], [7.75, 7.14, 3.63], [5.52, 5.84, 3.62], [12.25, 7.13, 3.66], [7.8, 1.92, 3.65], [5.52, 3.21, 3.64], [3.29, 1.91, 3.65], [10.02, 3.22, 3.61], [11.22, 3.8, 5.88], [8.82, 5.23, 5.82], [6.64, 3.86, 5.9], [4.38, 5.17, 5.91], [13.38, 7.81, 5.92], [6.67, 1.25, 5.93], [8.9, 7.8, 5.96], [2.13, 1.27, 5.95], [3.21, 1.96, 8.24], [10.06, 4.75, 7.77], [7.89, 1.94, 8.19], [5.54, 3.16, 8.22], [5.5, 5.88, 8.18], [12.16, 7.12, 8.14], [7.8, 7.14, 8.18], [8.92, 7.81, 10.46], [2.06, 1.24, 10.48], [13.37, 7.78, 10.2], [6.73, 1.19, 10.52], [6.62, 3.86, 10.49], [4.36, 5.26, 10.53], [11.2, 3.86, 10.42], [8.98, 5.17, 10.19]]}, "run_times": ["search for forms and paths on the learned potential PET-MAD, 2 runs (134 atoms): 50 to 1,417 s each on 16 vCPUs (AMD EPYC, AMD EPYC 9755).", "r²SCAN relaxations of forms, paths and saddles in the DFT code, 27 runs (134 atoms): 12 to 257 s each on one H100.", "force constants on the learned potential PET-MAD, from which DFT's optimiser starts, 20 runs (134 atoms): 35 to 207 s each on 8 vCPUs (AMD EPYC, AMD EPYC 9755, Intel Xeon).", "search for forms and paths on the learned potential PET-MAD, 22 runs (80 to 134 atoms): 2 to 872 s each on 8 vCPUs (AMD EPYC, AMD EPYC 9755, Intel Xeon).", "r²SCAN relaxations of forms, paths and saddles in the DFT code, 5 runs (80 to 134 atoms): 173 to 2,699 s each on 8 vCPUs (AMD EPYC 9755, Intel Xeon 6975P-C).", "r²SCAN single point, with a search for lower electronic states, in the DFT code, 12 runs (134 to 432 atoms): 39 to 60 s each on one H100.", "PBEsol stresses of the perfect crystal, for its lattice, in the DFT code (3 atoms): 22 s on 16 vCPUs (AMD EPYC).", "PBEsol single point, with a search for lower electronic states, in the DFT code, 5 runs (134 to 432 atoms): 24 to 33 s each on one H100.", "RPBE stresses of the perfect crystal, for its lattice, in the DFT code (3 atoms): 25 s on 16 vCPUs (AMD EPYC).", "RPBE single point, with a search for lower electronic states, in the DFT code, 5 runs (134 to 432 atoms): 23 to 31 s each on one H100.", "r²SCAN single point, with a search for lower electronic states, in the DFT code (135 atoms): 47 s on one H200.", "PBEsol single point, with a search for lower electronic states, in the DFT code (135 atoms): 23 s on one H200.", "RPBE single point, with a search for lower electronic states, in the DFT code (135 atoms): 27 s on one H200.", "r²SCAN single point, with a search for lower electronic states, in the DFT code, 8 runs (80 to 81 atoms): 233 to 405 s each on 8 vCPUs (AMD EPYC, AMD EPYC 9755, Intel Xeon).", "PBEsol single point, with a search for lower electronic states, in the DFT code, 5 runs (80 to 81 atoms): 87 to 282 s each on 8 vCPUs (AMD EPYC, AMD EPYC 9755, Intel Xeon, Intel Xeon 6975P-C).", "RPBE single point, with a search for lower electronic states, in the DFT code, 5 runs (80 to 81 atoms): 103 to 222 s each on 8 vCPUs (AMD EPYC, AMD EPYC 9755).", "r²SCAN relaxation (80 atoms): 44 s on 8 vCPUs (AMD EPYC).", "r²SCAN relaxation (431 atoms): 18 s on one H100."]}